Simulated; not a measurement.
{"series": "The size of Cu on a site of Hf in crystals with a gap, at the charge -2", "what_changes": "the host", "about": "These values are gathered from the members' own records, and the series may have further members that aren't given here. A pair of members is compared in the methods that have both. The methods disagree on it if two put it in opposite orders, each by more than any stated margin, and it's otherwise too close to tell if one is within that margin. Signs are counted likewise. A percentage is null where the mean size is within the margin. Agreement between methods doesn't show that they're right.", "quantities": [{"quantity": "the relaxation volume with the Fermi level tied to the valence band's edge, in Å³", "methods_and_checks": ["Plane-wave PAW DFT, from supercells' stresses, with each method on its own lattice. Against measurements, and as a share of their mean size, HSE06 missed the volumes of 12 dopants in Si, Ge, GaAs and diamond by 20% on average, the pressure shifts of 16 levels in Si, Ge, GaAs and InP by 19%, and the traceless dipoles of 6 defects in Si and diamond by 26%, with every clear sign right. Most of those levels' shifts are largely the band's own. No other host was checked, and so no oxide or nitride."], "members": [{"member": "monoclinic HfO2", "HSE06": 2.9, "DD-r²SCAN": 3.4, "r²SCAN": 3.2}, {"member": "polar Hf0.5Zr0.5O2 with its cations ordered", "HSE06": 1.5, "DD-r²SCAN": 1.3, "r²SCAN": 1.1}, {"member": "zircon-type HfSiO4", "HSE06": 1.0, "DD-r²SCAN": 0.7, "r²SCAN": 0.8}], "agreement": {"margin": 0.7, "all methods": {"on_each_member's_sign": {"agree": 2, "disagree": 0, "too_close_to_tell": 1}, "on_each_pair's_order": {"agree": 2, "disagree": 0, "too_close_to_tell": 1}}, "DD-r²SCAN against HSE06": {"on_each_member's_sign": {"agree": 2, "disagree": 0, "too_close_to_tell": 1}, "on_each_pair's_order": {"agree": 2, "disagree": 0, "too_close_to_tell": 1}, "mean_difference": 0.0, "mean_absolute_difference_as_percent_of_the_mean_size": 18.5, "mean_absolute_difference_in_changes_between_members_as_percent_of_their_mean_size": 42.1}, "r²SCAN against HSE06": {"on_each_member's_sign": {"agree": 3, "disagree": 0}, "on_each_pair's_order": {"agree": 2, "disagree": 0, "too_close_to_tell": 1}, "mean_difference": -0.1, "mean_absolute_difference_as_percent_of_the_mean_size": 16.7, "mean_absolute_difference_in_changes_between_members_as_percent_of_their_mean_size": 36.8}}}]}